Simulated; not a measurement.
{"title": "In dissolved in ordered Ti₂CN", "series": ["Guests in ordered Ti₂CN, between the sites", "Guests in ordered Ti₂CN, on the C site", "Guests in ordered Ti₂CN, on the N site", "Guests in ordered Ti₂CN, on the Ti site", "In in conducting nitrides, between the sites", "In in conducting nitrides, on a metal's site", "In in conducting nitrides, on a non-metal's site"], "method": "Plane-wave PAW DFT in our DFT code, in a neutral periodic cell of the ideal crystal, of fixed size, at 0 K, with no zero-point energy or spin–orbit coupling. The learned potential PET-OMat-S 1.0 proposed starting structures, and gives none of the values. r²SCAN relaxed them with quicker settings: a 2×2×2 k-mesh, a smearing of 0.2 eV, coarser grids, larger cores for a host's late metals, and plane waves that fade out around 390 eV. r²SCAN's energies are single points at those structures, on a 6×6×6 mesh (interpolated from a coarser one) with that cutoff at 510 eV and a search for lower electronic and magnetic states, and are extrapolated from a smearing of 0.1 eV to none. PBEsol, RPBE and optB86b-vdW gave single points on the coarse mesh, with spin only where r²SCAN has moments and with those structures stretched to each one's own lattice, and take r²SCAN's correction for the mesh.", "definitions": "A solution energy is that of putting one guest atom in the crystal, and is positive where that costs energy. The guest comes from body-centred tetragonal In. A removed host atom joins its own pure element (hexagonal close-packed Ti; diamond; N₂ gas), so energies for different sites aren't for one equilibrium. A relaxation volume is by how much the defect would swell the crystal at a fixed shape (which the bulk modulus also assumes), from the cell's pressure. The strain energy is roughly what that swelling would take off the solution energy, and hasn't been taken off.", "known_errors": "These solution energies haven't been checked against measurements. In tests, a final mesh 1.6 times as dense moved 9 solution energies by 0.03 eV on average (0.9% of their size, and 0.06 eV at most). Cells of twice the size moved 15 solution energies by 0.05 eV on average (1.4% of their size, and 0.19 eV at most). VASP in our DFT code's place moved 9 solution energies by 0.01 eV on average (0.3% of their size, and 0.03 eV at most).", "host": {"name": "ordered Ti₂CN", "structure": "rock salt with C and N in the γ-LiFeO₂ order, as a model of the random alloy", "space_group": "I4_1/amd (141)", "r²SCAN lattice constants, Å": [4.272, 4.272, 8.582], "r²SCAN bulk modulus, GPa": 280, "supercell": "128 sites, at least 12.08 Å from their images", "formation energy, eV per atom": {"r²SCAN": -1.54, "PBEsol": -1.47, "RPBE": -1.24, "optB86b-vdW": -1.49}, "r²SCAN mean Bader charges, e": {"Ti": 1.83, "C": -1.9, "N": -1.76}}, "sites": {"on the Ti site": {"solution energy, eV": {"against pure Ti": {"r²SCAN": 6.1, "PBEsol": 6.33, "RPBE": 6.1, "optB86b-vdW": 6.3}}, "agreement": "r²SCAN, PBEsol, RPBE and optB86b-vdW put it from 6.10 to 6.33 eV, a spread of 4% of r²SCAN's value.", "in r²SCAN": {"guest's nearest atoms' distances, Å": {"C": [2.22, 2.22, 2.23], "N": [2.25, 2.25, 2.26]}, "guest's Bader charge, e": 1.57, "guest's Bader volume, Å³": 10.9, "guest's moment, μB": 0.0, "relaxation volume, Å³": 6.8, "those distances in the perfect crystal, Å": {"C": [2.12, 2.14, 2.14], "N": [2.14, 2.14, 2.17]}, "guest's distance from the site, Å": 0.0, "largest move of a host atom, Å": 0.11, "strain energy of the fixed cell, eV": 0.03, "atoms around the guest (x y z from it, Å)": "C 0.00 2.22 -0.03; C 0.00 -2.22 -0.03; C 0.00 0.00 2.23; N 2.25 0.00 -0.03; N -2.25 0.00 -0.03; N 0.00 0.00 -2.26; Ti 0.00 -2.15 2.10; Ti 0.00 2.15 2.10; Ti -2.16 2.16 -0.05; Ti 2.16 2.16 -0.05; Ti -2.16 -2.16 -0.05; Ti 2.16 -2.16 -0.05; Ti 2.15 0.00 2.17; Ti -2.15 0.00 2.17; Ti 0.00 -2.17 -2.16; Ti 0.00 2.17 -2.16; Ti -2.16 0.00 -2.21; Ti 2.16 0.00 -2.21"}}, "on the C site": {"solution energy, eV": {"against pure C": {"r²SCAN": 8.88, "PBEsol": 8.13, "RPBE": 8.32, "optB86b-vdW": 8.24}}, "agreement": "r²SCAN, PBEsol, RPBE and optB86b-vdW put it from 8.13 to 8.88 eV, a spread of 8% of r²SCAN's value.", "in r²SCAN": {"guest's nearest atoms' distances, Å": {"Ti": [2.41, 2.41, 2.41, 2.41, 2.44, 2.44], "C": [3.04, 3.04, 3.04, 3.04], "N": [3.05, 3.05, 3.05, 3.05, 3.05, 3.05, 3.05, 3.05]}, "guest's Bader charge, e": -0.43, "guest's Bader volume, Å³": 17.3, "guest's moment, μB": 0.0, "relaxation volume, Å³": 17.7, "those distances in the perfect crystal, Å": {"Ti": [2.12, 2.12, 2.14, 2.14, 2.14, 2.14]}, "guest's distance from the site, Å": 0.0, "largest move of a host atom, Å": 0.31, "strain energy of the fixed cell, eV": 0.22, "atoms around the guest (x y z from it, Å)": "Ti 2.41 0.00 -0.01; Ti -2.41 0.00 -0.01; Ti 0.00 2.41 0.01; Ti 0.00 -2.41 0.01; Ti 0.00 0.00 2.44; Ti 0.00 0.00 -2.44; C 0.00 2.15 2.15; C 0.00 -2.15 2.15; C 2.15 0.00 -2.15; C -2.15 0.00 -2.15; N -2.15 -2.16 0.00; N -2.15 2.16 0.00; N 2.15 2.16 0.00; N 2.15 -2.16 0.00; N 0.00 2.15 -2.16; N 0.00 -2.15 -2.16; N 2.15 0.00 2.16; N -2.15 0.00 2.17"}}, "on the N site": {"solution energy, eV": {"against pure N": {"r²SCAN": 10.17, "PBEsol": 9.68, "RPBE": 9.07, "optB86b-vdW": 9.72}}, "agreement": "r²SCAN, PBEsol, RPBE and optB86b-vdW put it from 9.07 to 10.17 eV, a spread of 11% of r²SCAN's value.", "in r²SCAN": {"guest's nearest atoms' distances, Å": {"Ti": [2.43, 2.43, 2.44, 2.44, 2.44, 2.44], "C": [3.03, 3.03, 3.03, 3.03, 3.04, 3.05, 3.05, 3.05], "N": [3.06, 3.06, 3.06, 3.06]}, "guest's Bader charge, e": -0.3, "guest's Bader volume, Å³": 17.0, "guest's moment, μB": 0.0, "relaxation volume, Å³": 19.3, "those distances in the perfect crystal, Å": {"Ti": [2.14, 2.14, 2.14, 2.14, 2.17, 2.17]}, "guest's distance from the site, Å": 0.0, "largest move of a host atom, Å": 0.31, "strain energy of the fixed cell, eV": 0.26, "atoms around the guest (x y z from it, Å)": "Ti 0.00 0.00 -2.43; Ti 0.00 0.00 2.43; Ti 0.00 2.44 -0.01; Ti 0.00 -2.44 -0.01; Ti 2.44 0.00 0.01; Ti -2.44 0.00 0.01; C -2.14 2.14 0.00; C 2.14 2.14 0.00; C -2.14 -2.15 0.00; C 2.14 -2.15 0.00; C 0.00 2.15 -2.15; C 0.00 -2.15 -2.15; C -2.15 0.00 2.16; C 2.15 0.00 2.16; N 0.00 2.15 2.18; N 0.00 -2.15 2.18; N -2.15 0.00 -2.17; N 2.15 0.00 -2.17"}}, "added, as an interstitial": {"solution energy, eV": {"r²SCAN": 12.84, "PBEsol": 12.28, "RPBE": 12.06, "optB86b-vdW": 12.3}, "agreement": "r²SCAN, PBEsol, RPBE and optB86b-vdW put it from 12.06 to 12.84 eV, a spread of 6% of r²SCAN's value.", "in r²SCAN": {"form": "The guest is on a site of N, 0.03 Å from its centre. An atom of N (2.1 Å from the guest) lies off the sites, 1.34 Å from an atom of C.", "guest's nearest atoms' distances, Å": {"N": [2.06], "Ti": [2.42, 2.43, 2.44, 2.47, 2.52, 2.52]}, "guest's Bader charge, e": 0.0, "guest's Bader volume, Å³": 15.8, "guest's moment, μB": 0.0, "relaxation volume, Å³": 28.8, "atoms around the guest (x y z from it, Å)": "N -1.41 1.42 -0.49; Ti -0.01 -2.42 0.00; Ti 2.43 0.01 0.03; Ti -0.01 0.02 2.44; Ti 0.01 0.00 -2.47; Ti -2.52 -0.10 0.08; Ti 0.13 2.52 0.04; C 2.13 -2.12 0.00; C -0.01 -2.13 -2.16; C 2.14 0.02 2.17; N -0.01 -2.13 2.18; C -2.17 -2.14 0.02; N 2.14 0.02 -2.18; N -0.02 2.17 2.16; C -2.17 0.02 2.16; C 2.16 2.18 0.01; C 0.06 2.21 -2.23; N -2.19 -0.05 -2.26; C -2.25 2.26 0.12", "strain energy of the fixed cell, eV": 0.58}}}, "run_times": ["r²SCAN relaxation of the perfect supercell, in our DFT code (128 atoms): 63 s on 16 vCPUs (AMD EPYC).", "r²SCAN single points at the full cutoff, on the fine mesh with a search for lower electronic states, and on the coarse mesh, in our DFT code (128 atoms): 909 s on 16 vCPUs (AMD EPYC).", "single points in PBEsol, RPBE, optB86b-vdW, in our DFT code (128 atoms): 143 s on 8 vCPUs (AMD EPYC).", "relaxations of a reference crystal or molecule in each functional, in our DFT code, 10 runs (2 to 8 atoms): 5 to 119 s each on 8 vCPUs (AMD EPYC).", "a search for single sites' forms with the learned potential PET-OMat-S 1.0, which only proposes structures, 3 runs (128 atoms): 49 to 83 s each on 4 vCPUs (AMD EPYC, Intel Xeon).", "r²SCAN relaxations of one site, in our DFT code, 3 runs (128 atoms): 86 to 118 s each on 8 vCPUs (AMD EPYC 9755, Intel Xeon 6975P-C).", "r²SCAN single points at the full cutoff, on the fine mesh with a search for lower electronic states, and on the coarse mesh, in our DFT code, 10 runs (128 to 129 atoms): 39 to 63 s each on one H100.", "single points in PBEsol, RPBE, optB86b-vdW, in our DFT code, 4 runs (128 to 129 atoms): 11 to 38 s each on one H100.", "a search for forms and paths with the learned potential PET-OMat-S 1.0, which only proposes structures (129 atoms): 2,724 s on 8 vCPUs (AMD EPYC).", "a stretch of the search for the lowest path, which is many r²SCAN relaxations and elastic bands, in our DFT code (129 atoms): 698 s on one H100."]}